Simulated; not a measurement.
{"formula": "Y7Pt2S2", "space_group": "Imm2", "property": "plasma frequency and Fermi velocity", "method": {"name": "r²SCAN", "program": "The DFT code and BoltzTraP2 26.3.1", "known_error": "In our tests on 28 metals, its plasma frequencies missed the measured ones by 13% in the median and were mostly too high, most of all in the magnets Fe and FeSn, at 1.7 and 2.6 times the measured."}, "notes": ["BoltzTraP2 interpolated the bands from 359 irreducible k-points. The sums over the Fermi surface are at 300 K, without spin–orbit coupling. The plasma frequency is Drude's, unscreened. All electrons are taken to have one mean free path λ, which isn't calculated. Correlations that make electrons heavier are left out."], "values": {"plasma_frequency_eV": 2.01, "rms_fermi_velocity_1e5_m_per_s": 2.34, "resistivity_times_mean_free_path_1e-16_ohm_m2": 31.1, "lowest_plasma_frequency_eV": 1.03, "highest_plasma_frequency_eV": 3.15, "resistivity_times_mean_free_path_along_best_axis_1e-16_ohm_m2": 13.4, "resistivity_times_mean_free_path_along_worst_axis_1e-16_ohm_m2": 101}, "structure": {"cell": {"a": 3.86, "b": 15.038, "c": 9.335}, "sites": [["Y", "2a", 0, 0, 0], ["Y", "4d", 0, 0.1183, 0.3872], ["Y", "4d", 0, 0.3169, 0.5987], ["Y", "4d", 0, 0.3706, 0.2359], ["Pt", "4d", 0, 0.2393, 0.8946], ["S", "2a", 0, 0, 0.6301], ["S", "2b", 0, 0.5, 0.7371]], "relaxed_in": "r²SCAN", "starting_structure": "a guess, made by putting other elements into a structure that a learned potential had relaxed, and scaling its cell"}, "ground_state": {"method": "r²SCAN", "program": "dft", "energy_above_hull_meV_per_atom": 70, "magnetic_order": "none"}, "notes_on_the_results": {"notes": ["The plasma frequency is 3.15 eV along a, 1.07 along c and 1.03 along b, with a root mean square of 2.01. On their own k-mesh, these sums have 0.70 states per eV and atom at the Fermi level.", "The resistivity times λ is 13.4 × 10⁻¹⁶ Ω m² along a, 82.1 along c and 101 along b, with a harmonic mean of 31.1."]}, "run_times": {"this_property": ["r²SCAN single point with band energies, 5 runs (11 atoms, 216 k-points): from 12 s (bands at 60 k-points) to 30 s (bands at 320 k-points) on 16 vCPUs (AMD EPYC), summing to 1.9 min.", "BoltzTraP2, band interpolation and Boltzmann transport, 3 runs (11 atoms, 8 bands): from 3 s (60 irreducible k-points) to 4 s (359 irreducible k-points) on 4 vCPUs (AMD EPYC), summing to 10 s.", "Together these used 32 vCPU-minutes."]}}